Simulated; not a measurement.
{"material": "P-3m1 ZrS₂(0001) on I-42m Zr₃GeO₈(101)", "family": "junctions of semiconductors and insulators", "design": {"substrate": "Zr3GeO8", "film": "ZrS2", "fit": 1}, "method": "One abrupt interface between two stoichiometric slabs in vacuum, at 0 K, with the film strained to the substrate. Indices are on the axes of each space group's standard setting. Each crystal was relaxed beforehand in r²SCAN+rVV10 in VASP. The learned potential PET-MAD ranked its faces and endings, and with D3 chose the arrangement, and but for magnetic metals and some other magnets set the film's thinning and inner displacements and each slab's far face, which DFT holds as they are. r²SCAN+rVV10 in our DFT code (PAW, 480 eV, dipole correction) relaxed up to 6 Å on each side of the interface, and the same atoms of each slab alone, for up to three pairs of endings. The values are those of the pair with the highest work of separation less the cost of its two cuts, which is the potential's less what the bare slabs gain in DFT. Band edges are those of the unstrained bulk crystals in HSE06, plus any spin–orbit shift from r²SCAN in VASP, lined up by the atoms' potentials in each slab's middle, and followed to the interface along any field there.", "check_against_measurements": {"summary": "The valence offsets were compared with published measurements on 103 pairs, whatever face was measured, and the conduction offsets on 40, many of them derived from measured gaps. They were 0.91 and 0.93 eV off (root mean square). Half of the valence offsets were within 0.38 eV, but 19 missed by over 1 eV, and the worst by 3.9 eV. Sorted afterwards, those with a face that is said to be made neutral by a partly filled plane, or with a warning of a field, did no better than predicting no change, and those with a gap of over 6 eV were about 1.2 eV off. The work and the dipole are unchecked. About a fifth of the library was added after this comparison: most of its magnets, ordered alloys and semimetals, every crystal of over 24 atoms, and those with Pr, Nd or a noble gas.", "properties": {"valence offset": {"bar": "missed, with a mean error in a change of 0.92 eV, against a bar of 0.35 and 1.76 for predicting no change", "least_change_taken_as_resolved": "0.95 eV"}, "conduction offset": {"bar": "missed, with a mean error in a change of 0.70 eV, against a bar of 0.35 and 1.42 for predicting no change", "least_change_taken_as_resolved": "0.95 eV"}}}, "known_limit": "Our DFT code often warns that a k-mesh, which is shifted off Γ, lacks the crystal's symmetry. For 107 bulk crystals with that warning, the HSE06 gaps were within 0.1 eV of VASP's. Its effect on the slabs is untested.", "warnings": ["Nothing tests how far the two crystals would react in time, or whether this interface could be grown. Other faces, endings or oxygen contents can give very different values."], "caution": "Some of these results are doubtful; see the notes after them.", "substrate": {"formula": "Zr3GeO8", "space_group": "I-42m", "lattice_lengths_A": [5.009, 5.009, 10.454], "face": "(101)", "cells_in_the_ending": 1, "outer_planes_before_relaxing": "ZrO, O₂ at 0.8 Å, Ge at 1.4 Å, O₂ at 2.0 Å", "on_the_relaxed_bare_face": "each element's outermost atom lies at a depth of 0.0 Å for O, 0.6 Å for Zr and 1.2 Å for Ge", "hse06_gap_eV": 5.72, "r2scan_rvv10_gap_without_spin_orbit_coupling_eV": 4.58, "spin_orbit_coupling_included": true, "bare_ionisation_energy_eV": 7.28, "bare_electron_affinity_eV": 1.57}, "film": {"formula": "ZrS2", "space_group": "P-3m1", "lattice_lengths_A": [3.678, 3.678, 5.856], "face": "(0001)", "cells_in_the_ending": 1, "outer_planes_before_relaxing": "S, Zr at 1.4 Å, S at 2.9 Å", "on_the_relaxed_bare_face": "each element's outermost atom lies at a depth of 0.0 Å for S and 1.4 Å for Zr", "note": "The lattice lengths are the unstrained crystal's, and the bare levels the strained film's.", "hse06_gap_eV": 1.67, "r2scan_rvv10_gap_without_spin_orbit_coupling_eV": 1.17, "spin_orbit_coupling_included": true, "bare_ionisation_energy_eV": 6.84, "bare_electron_affinity_eV": 5.17}, "fit": "5 cells of ZrS₂(0001) on 2 of Zr₃GeO₈(101), with [1-100] along [11-1], in 58.1 Å² and 156 atoms; the film is strained by +4.1% and −4.8% in the plane and +0.6% along its normal", "values": {"valence_offset_eV": 0.95, "conduction_offset_eV": -3.09, "work_of_separation_J_per_m2": 0.73, "shortest_distance_across_A": 2.01, "interface_dipole_eV": 0.51, "alignment": "straddling (type I), with the lower conduction edge in ZrS₂ and the higher valence edge in ZrS₂"}, "standard_errors": {}, "definitions": {"valence_offset_eV": "The film's valence edge less the substrate's.", "conduction_offset_eV": "The film's conduction edge less the substrate's.", "work_of_separation_J_per_m2": "The energy to part the interface into two relaxed slabs, with the film still strained.", "shortest_distance_across_A": "The shortest distance between an atom of the substrate and one of the film.", "interface_dipole_eV": "How far joining raises the film's levels against the substrate's, from where a common vacuum level puts them."}, "search": ["the learned potential PET-MAD, with D3's dispersion, relaxed 48 placings of 3 pairs of endings, and has a work of separation of 0.77 J/m² for this one", "Zr₃GeO₈ ends, before relaxing and in one cell of its face, in ZrO, O₂ at 0.8 Å, Ge at 1.4 Å, O₂ at 2.0 Å", "ZrS₂ ends, before relaxing and in one cell of its face, in S, Zr at 1.4 Å, S at 2.9 Å"], "other_endings": ["in the same DFT with Zr₃GeO₈ ending in O, ZrO at 0.6 Å, ZrO at 1.5 Å, O at 1.8 Å (the cut goes through a plane of O₂, and leaves it partly filled, with O), which ranks 0.06 J/m² behind: valence offset +1.51 eV, conduction offset −2.54 eV, dipole +0.95 eV and work of separation 0.84 J/m², with a bare ionisation energy of 7.40 eV for Zr₃GeO₈ and Zr–O nearest across (its joined cell's furthest atom, of Zr, moved 1.23 Å; less sure, for a rearranged joined cell)", "in the same DFT with Zr₃GeO₈ ending in ZrO, O at 0.3 Å, ZrO at 1.2 Å, O₂ at 1.8 Å, which ranks 0.07 J/m² behind: valence offset +1.41 eV, conduction offset −2.63 eV, dipole +0.81 eV and work of separation 0.66 J/m², with a bare ionisation energy of 7.44 eV for Zr₃GeO₈ and Zr–O nearest across (its joined cell's furthest atom, of Zr, moved 1.26 Å; less sure, for a rearranged joined cell)"], "bonding": "shortest distance across 2.01 Å (Zr–O, the film's atom first); contacts within 1.17 times their covalent radii and 0.7 Å of both atoms' shortest: Zr–O 1.7 per nm² at 2.01 Å, S–Zr 6.9 per nm² at 2.79–2.92 Å", "structure": {"cell_A": [[-2.504, 5.796, 0.0], [-7.513, -5.796, 0.0], [0.0, 0.0, 53.76]], "symbols": "O Zr O O Zr O O Ge O O Zr O O Zr O O Zr O O Ge O O Zr O O Zr O O Zr O O Ge O O Zr O O Zr O O Zr O O Ge O O Zr O O Zr O O Zr O O Ge O O Zr O O Zr O O Zr O O Ge O O Zr O O Zr O O Zr O O Ge O O Zr O O Zr O O Zr O O Ge O O Zr O S Zr S S Zr S S Zr S S Zr S S Zr S S Zr S S Zr S S Zr S S Zr S S Zr S S Zr S S Zr S S Zr S S Zr S S Zr S S Zr S S Zr S S Zr S S Zr S S Zr S", "substrate_atoms": 96, "positions_from_the_learned_potential_A": [[-3.54, 1.52, 6.88], [-7.22, -2.79, 7.54], [-6.57, -0.95, 7.21], [-8.83, -1.39, 8.22], [-2.55, 0.46, 8.25], [-0.93, 1.76, 8.71], [-3.57, 2.84, 9.17], [-2.4, 4.14, 9.57], [-6.04, -0.43, 10.13], [-3.48, 0.38, 10.14], [-7.52, -4.15, 10.65], [-8.9, -2.19, 10.9], [-6.55, -2.63, 11.68], [-7.5, -0.69, 11.8], [-1.52, 1.23, 11.96], [-3.94, 0.77, 12.68], [-2.5, 2.74, 12.92], [-8.5, -1.77, 13.4], [-6.08, -0.92, 13.49], [-7.51, -5.41, 14.05], [-1.07, 1.69, 14.61], [-3.49, 2.54, 14.7], [-7.51, -1.97, 15.18], [-3.94, 0.0, 15.42], [-6.53, -0.46, 16.14], [-2.5, 1.47, 16.31], [-1.52, 3.39, 16.48], [-6.44, -2.86, 17.2], [-2.5, 4.91, 17.44], [-3.49, 0.39, 17.92], [-1.07, 1.24, 18.01], [-7.51, -3.25, 18.57], [-8.58, -1.94, 19.12], [-6.0, -1.06, 19.25], [-2.5, 0.23, 19.71], [-3.89, 2.14, 19.87], [-1.47, 1.73, 20.7], [-2.52, 3.63, 20.81], [-9.03, -0.27, 20.98], [-6.41, -0.71, 21.84], [-7.54, -4.63, 22.07], [-3.54, 2.48, 22.28], [-8.81, -2.25, 22.74], [-7.54, -1.09, 23.16], [-3.42, 0.32, 23.66], [-0.96, 1.2, 23.79], [-2.64, 2.24, 24.05], [-6.65, -1.65, 24.63], [-6.05, -4.27, 6.88], [-4.72, 3.01, 7.54], [-1.56, -0.95, 7.21], [-3.82, -1.39, 8.22], [-7.56, 0.46, 8.25], [-5.94, 1.76, 8.71], [-6.08, -2.95, 9.17], [-4.91, -1.66, 9.57], [-1.03, -0.43, 10.13], [-8.49, 0.38, 10.14], [-5.02, 1.65, 10.65], [-3.89, -2.19, 10.9], [-4.05, 3.16, 11.68], [-2.49, -0.69, 11.8], [-6.53, 1.23, 11.96], [-8.95, 0.77, 12.68], [-5.01, -3.05, 12.92], [-3.49, -1.77, 13.4], [-3.57, 4.87, 13.49], [-5.01, 0.39, 14.05], [-6.08, 1.69, 14.61], [-5.99, -3.26, 14.7], [-5.01, 3.82, 15.18], [-8.95, 0.0, 15.42], [-1.52, -0.46, 16.14], [-7.51, 1.47, 16.31], [-4.02, -2.4, 16.48], [-3.94, 2.93, 17.2], [-5.01, -0.89, 17.44], [-8.5, 0.39, 17.92], [-6.08, 1.24, 18.01], [-5.01, 2.55, 18.57], [-3.58, -1.96, 19.13], [-3.5, 4.72, 19.23], [-7.54, 0.23, 19.7], [-6.38, -3.64, 19.87], [-6.53, 1.72, 20.76], [-5.03, -2.16, 20.83], [-4.02, -0.28, 20.98], [-1.45, -0.72, 21.74], [-5.03, 1.14, 22.03], [-6.14, -3.15, 22.4], [-3.78, -2.24, 22.73], [-2.45, -1.09, 23.19], [-8.41, 0.4, 23.51], [-5.91, 1.22, 23.84], [-5.0, -3.53, 24.0], [-3.91, 3.93, 24.34], [-5.86, -3.06, 46.88], [-6.24, 2.33, 45.43], [-4.61, -1.54, 43.99], [-5.99, -3.11, 41.06], [-6.35, 2.29, 39.61], [-4.72, -1.59, 38.17], [-5.99, -3.11, 35.17], [-6.35, 2.29, 33.72], [-4.72, -1.59, 32.28], [-6.08, -2.84, 28.87], [-6.41, 2.15, 27.87], [-4.23, -1.77, 26.11], [-1.86, 1.57, 46.88], [-7.24, -4.63, 45.43], [-8.11, -2.7, 43.99], [-1.98, 1.53, 41.06], [-7.36, -4.67, 39.61], [-8.23, -2.75, 38.17], [-1.98, 1.53, 35.17], [-7.36, -4.67, 33.72], [-8.23, -2.75, 32.28], [-2.13, 1.46, 29.48], [-7.52, -4.67, 28.11], [-8.63, -2.86, 26.44], [-8.87, -0.75, 46.88], [-6.74, -1.15, 45.43], [-7.61, 0.78, 43.99], [-8.99, -0.79, 41.06], [-6.86, -1.19, 39.61], [-7.73, 0.73, 38.17], [-8.99, -0.79, 35.17], [-6.86, -1.19, 33.72], [-7.73, 0.73, 32.28], [-9.07, -0.72, 29.38], [-6.7, -1.31, 26.66], [-8.0, 0.84, 26.33], [-5.36, 0.41, 46.88], [-3.23, 0.01, 45.43], [-4.11, 1.94, 43.99], [-5.49, 0.37, 41.06], [-3.35, -0.03, 39.61], [-4.22, 1.89, 38.17], [-5.49, 0.37, 35.17], [-3.35, -0.03, 33.72], [-4.22, 1.89, 32.28], [-5.69, 0.06, 28.89], [-3.35, -0.09, 27.91], [-4.17, 1.84, 26.49], [-4.86, 3.89, 46.88], [-2.73, 3.49, 45.43], [-1.1, -0.38, 43.99], [-4.99, 3.84, 41.06], [-2.85, 3.44, 39.61], [-1.22, -0.43, 38.17], [-4.99, 3.84, 35.17], [-2.85, 3.44, 33.72], [-1.22, -0.43, 32.28], [-2.69, -2.07, 29.41], [-2.96, 3.5, 28.18], [-1.23, -0.45, 26.61]], "relaxed_positions_A": [[-3.54, 1.52, 6.88], [-7.22, -2.79, 7.54], [-6.57, -0.95, 7.21], [-8.83, -1.39, 8.22], [-2.55, 0.46, 8.25], [-0.93, 1.76, 8.71], [-3.57, 2.84, 9.17], [-2.4, 4.14, 9.57], [-6.04, -0.43, 10.13], [-3.48, 0.38, 10.14], [-7.52, -4.15, 10.65], [-8.9, -2.19, 10.9], [-6.55, -2.63, 11.68], [-7.5, -0.69, 11.8], [-1.52, 1.23, 11.96], [-3.94, 0.77, 12.68], [-2.5, 2.74, 12.92], [-8.5, -1.77, 13.4], [-6.08, -0.92, 13.49], [-7.51, -5.41, 14.05], [-1.07, 1.69, 14.61], [-3.49, 2.54, 14.7], [-7.51, -1.97, 15.18], [-3.94, 0.0, 15.42], [-6.53, -0.46, 16.14], [-2.5, 1.47, 16.31], [-1.52, 3.39, 16.48], [-6.44, -2.86, 17.2], [-2.5, 4.91, 17.44], [-3.49, 0.39, 17.92], [-1.07, 1.24, 18.01], [-7.51, -3.25, 18.57], [-8.58, -1.94, 19.12], [-6.01, -1.06, 19.25], [-2.5, 0.24, 19.71], [-3.9, 2.14, 19.87], [-1.47, 1.73, 20.69], [-2.52, 3.64, 20.81], [-9.02, -0.27, 20.99], [-6.41, -0.7, 21.83], [-7.54, -4.62, 22.06], [-3.54, 2.47, 22.27], [-8.8, -2.24, 22.74], [-7.54, -1.07, 23.14], [-3.41, 0.32, 23.67], [-0.96, 1.21, 23.78], [-2.65, 2.24, 24.05], [-6.66, -1.62, 24.64], [-6.05, -4.27, 6.88], [-4.72, 3.01, 7.54], [-1.56, -0.95, 7.21], [-3.82, -1.39, 8.22], [-7.56, 0.46, 8.25], [-5.94, 1.76, 8.71], [-6.08, -2.95, 9.17], [-4.91, -1.66, 9.57], [-1.03, -0.43, 10.13], [-8.49, 0.38, 10.14], [-5.02, 1.65, 10.65], [-3.89, -2.19, 10.9], [-4.05, 3.16, 11.68], [-2.49, -0.69, 11.8], [-6.53, 1.23, 11.96], [-8.95, 0.77, 12.68], [-5.01, -3.05, 12.92], [-3.49, -1.77, 13.4], [-3.57, 4.87, 13.49], [-5.01, 0.39, 14.05], [-6.08, 1.69, 14.61], [-5.99, -3.26, 14.7], [-5.01, 3.82, 15.18], [-8.95, 0.0, 15.42], [-1.52, -0.46, 16.14], [-7.51, 1.47, 16.31], [-4.02, -2.4, 16.48], [-3.94, 2.93, 17.2], [-5.01, -0.89, 17.44], [-8.5, 0.39, 17.92], [-6.08, 1.24, 18.01], [-5.01, 2.55, 18.57], [-3.59, -1.96, 19.12], [-3.5, 4.72, 19.22], [-7.54, 0.23, 19.7], [-6.38, -3.63, 19.88], [-6.53, 1.72, 20.76], [-5.03, -2.15, 20.82], [-4.01, -0.28, 20.98], [-1.45, -0.72, 21.75], [-5.02, 1.14, 22.0], [-6.15, -3.13, 22.41], [-3.77, -2.23, 22.72], [-2.44, -1.09, 23.2], [-8.4, 0.42, 23.5], [-5.9, 1.22, 23.82], [-4.98, -3.53, 24.0], [-3.91, 3.92, 24.34], [-5.85, -3.04, 46.94], [-6.23, 2.35, 45.49], [-4.6, -1.52, 44.05], [-5.98, -3.09, 41.12], [-6.35, 2.31, 39.67], [-4.71, -1.57, 38.23], [-5.98, -3.09, 35.23], [-6.35, 2.31, 33.78], [-4.71, -1.57, 32.34], [-6.07, -2.85, 28.91], [-6.41, 2.14, 27.89], [-4.22, -1.78, 26.13], [-1.85, 1.6, 46.94], [-7.23, -4.61, 45.49], [-8.1, -2.68, 44.05], [-1.97, 1.55, 41.12], [-7.35, -4.65, 39.67], [-8.22, -2.73, 38.23], [-1.97, 1.55, 35.23], [-7.35, -4.65, 33.78], [-8.22, -2.73, 32.34], [-2.14, 1.46, 29.51], [-7.54, -4.66, 28.14], [-8.63, -2.88, 26.45], [-8.86, -0.72, 46.94], [-6.73, -1.13, 45.49], [-7.6, 0.8, 44.05], [-8.98, -0.77, 41.12], [-6.85, -1.17, 39.67], [-7.72, 0.75, 38.23], [-8.98, -0.77, 35.23], [-6.85, -1.17, 33.78], [-7.72, 0.75, 32.34], [-9.08, -0.72, 29.41], [-6.71, -1.32, 26.63], [-8.0, 0.83, 26.34], [-5.35, 0.44, 46.94], [-3.22, 0.03, 45.49], [-4.1, 1.96, 44.05], [-5.48, 0.39, 41.12], [-3.34, -0.01, 39.67], [-4.21, 1.91, 38.23], [-5.48, 0.39, 35.23], [-3.34, -0.01, 33.78], [-4.21, 1.91, 32.34], [-5.69, 0.06, 28.93], [-3.38, -0.09, 27.94], [-4.17, 1.83, 26.51], [-4.85, 3.91, 46.94], [-2.72, 3.51, 45.49], [-1.09, -0.36, 44.05], [-4.98, 3.87, 41.12], [-2.84, 3.47, 39.67], [-1.21, -0.41, 38.23], [-4.98, 3.87, 35.23], [-2.84, 3.47, 33.78], [-1.21, -0.41, 32.34], [-2.68, -2.08, 29.43], [-2.97, 3.52, 28.2], [-1.23, -0.46, 26.64]], "largest_force_eV_per_A": 0.055}, "notes_on_the_results": {"warnings": ["The joined cell has rearranged, moving an atom of Zr in ZrS₂ by 1.3 Å, and another search could end elsewhere."]}, "run_times": ["structure search with the learned potential PET-MAD and D3 (156 atoms): 617 s on 16 vCPUs (AMD EPYC).", "r²SCAN+rVV10 potentials and edges of a bulk crystal in our DFT code, 2 runs (3 to 12 atoms): 9 to 11 s each on 16 vCPUs (Intel Xeon).", "HSE06 band edges of a bulk crystal in our DFT code, 2 runs (3 to 12 atoms): 8 to 13 s each on 16 vCPUs (AMD EPYC).", "r²SCAN+rVV10 relaxation of a slab in our DFT code, 7 runs (60 to 156 atoms): 37 to 585 s each on 16 vCPUs (AMD EPYC, Intel Xeon).", "r²SCAN+rVV10 single point of a slab in our DFT code, 7 runs (60 to 156 atoms): 29 to 300 s each on 16 vCPUs (AMD EPYC, Intel Xeon)."]}